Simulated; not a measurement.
{"series": "Guests on Ga's site in GaAl3P4 (P-43m)", "what_changes": "the guest", "about": "These values are gathered from the members' own records, and the series may have further members that aren't given here. A pair of members is compared in the methods that have both. The methods disagree on it if two put it in opposite orders, each by more than any stated margin, and it's otherwise too close to tell if one is within that margin. Signs are counted likewise. A percentage is null where the mean size is within the margin. Agreement between methods doesn't show that they're right.", "quantities": [{"quantity": "the donor level, at which it stops being positive, in eV below the conduction-band bottom", "methods_and_checks": ["Each member is one guest atom in a supercell at one k-point, corrected for the cell's size, and usually by a larger cell in r²SCAN, which in narrow gaps has four. With VASP its structures were searched for in PBEsol and relaxed in r²SCAN, with rVV10 where that is named. The hybrids HSE06 and DD-RSH-CAM, in our DFT code, start mainly from those and from each other's, and r²SCAN's levels are set against HSE06's band edges, so the three aren't independent. Spin–orbit coupling is left out. Where an element has several sites, members may be on different ones. A value that isn't settled is left out, and the members' own records have further doubts. On 104 measured levels r²SCAN was 14% of the gap off on average, which passed our mark. It missed on 3d metals on a site and in Ge. On 105 measured levels HSE06 was 13% of the gap off on average, which passed our mark. It missed on 3d metals on a site, on interstitials and in Ge. On 98 measured levels DD-RSH-CAM was 16% of the gap off on average, which passed our mark. It missed on 3d metals on a site, on interstitials, in Ge, on single acceptors, on interstitial hydrogen and on 3d metals. The tests of the method as it's run here weren't blind: the calculation, and our rules for which values count, were refined after results on those cases had been seen, though nothing was fitted to them. In earlier blind tests against measurement, all three passed our mark on hydrogen and missed it on single donors, and r²SCAN passed it on 3d metals and missed it on single acceptors. A level in the gap is never negative, so the tally of signs says nothing here."], "members": [{"member": "Li", "note": "It is (+4/0) in HSE06 and DD-RSH-CAM. It isn't settled in r²SCAN.", "HSE06": 2.15, "DD-RSH-CAM": 2.19}, {"member": "Be", "note": "None was found in each method."}, {"member": "B", "note": "None was found in each method."}, {"member": "C", "note": "It is (+1/−1) in HSE06.", "r²SCAN": 0.68, "HSE06": 0.56, "DD-RSH-CAM": 0.67}, {"member": "Na", "note": "It has no larger supercell.", "r²SCAN": 2.07, "HSE06": 2.17, "DD-RSH-CAM": 2.2}, {"member": "Mg", "note": "None was found in r²SCAN and HSE06. It isn't settled in DD-RSH-CAM."}, {"member": "Si", "note": "A hydrogen-like model gives it in each method.", "r²SCAN": 0.15, "HSE06": 0.15, "DD-RSH-CAM": 0.15}, {"member": "K", "r²SCAN": 1.71, "HSE06": 1.75, "DD-RSH-CAM": 1.8}, {"member": "Ca", "note": "None is counted, though there may be one, in r²SCAN and HSE06.", "DD-RSH-CAM": 2.38}, {"member": "Sc", "note": "None was found in each method."}, {"member": "V", "note": "None was found in HSE06 and DD-RSH-CAM.", "r²SCAN": 1.99}, {"member": "Cr", "r²SCAN": 1.59, "HSE06": 1.9, "DD-RSH-CAM": 2.26}, {"member": "Mn", "r²SCAN": 1.91, "HSE06": 2.16, "DD-RSH-CAM": 2.25}, {"member": "Fe", "note": "None was found in each method."}, {"member": "Co", "note": "It isn't settled in DD-RSH-CAM.", "r²SCAN": 1.93, "HSE06": 2.26}, {"member": "Ni", "note": "None was found in each method."}, {"member": "Cu", "note": "None was found in DD-RSH-CAM.", "r²SCAN": 2.15, "HSE06": 2.29}, {"member": "Zn", "note": "None is counted, though there may be one, in each method. It has no larger supercell."}, {"member": "Ge", "note": "It isn't settled in r²SCAN and DD-RSH-CAM.", "HSE06": 0.18}, {"member": "As", "r²SCAN": 1.01, "HSE06": 0.97, "DD-RSH-CAM": 0.98}, {"member": "Sr", "r²SCAN": 2.11, "HSE06": 2.19, "DD-RSH-CAM": 2.21}, {"member": "Y", "note": "None was found in each method."}, {"member": "Zr", "note": "It rests on a trapped carrier's orbital in r²SCAN.", "r²SCAN": 0.68, "HSE06": 0.62, "DD-RSH-CAM": 0.67}, {"member": "Nb", "r²SCAN": 1.32, "HSE06": 1.4, "DD-RSH-CAM": 1.51}, {"member": "Mo", "r²SCAN": 0.84, "HSE06": 0.99, "DD-RSH-CAM": 1.08}, {"member": "Ru", "r²SCAN": 1.18, "HSE06": 1.29, "DD-RSH-CAM": 1.39}, {"member": "Rh", "r²SCAN": 1.42, "HSE06": 1.55, "DD-RSH-CAM": 1.67}, {"member": "Pd", "r²SCAN": 1.81, "HSE06": 1.91, "DD-RSH-CAM": 2.01}, {"member": "Ag", "r²SCAN": 2.06, "HSE06": 2.15, "DD-RSH-CAM": 2.17}, {"member": "Cd", "note": "It isn't settled in HSE06 and DD-RSH-CAM.", "r²SCAN": 2.16}, {"member": "In", "note": "None was found in each method."}, {"member": "Sn", "note": "A hydrogen-like model gives it in r²SCAN and HSE06. It isn't settled in DD-RSH-CAM.", "r²SCAN": 0.15, "HSE06": 0.15}, {"member": "Sb", "r²SCAN": 0.74, "HSE06": 0.72, "DD-RSH-CAM": 0.74}, {"member": "Ba", "r²SCAN": 1.85, "HSE06": 1.87, "DD-RSH-CAM": 1.9}, {"member": "Ce", "note": "None was found in HSE06.", "r²SCAN": 1.74, "DD-RSH-CAM": 2.42}, {"member": "Gd", "note": "None was found in each method. Its 4f electrons are held in the core."}, {"member": "Er", "note": "None was found in each method. Its 4f electrons are held in the core."}, {"member": "Hf", "note": "It rests on a trapped carrier's orbital in r²SCAN.", "r²SCAN": 0.45, "HSE06": 0.35, "DD-RSH-CAM": 0.41}, {"member": "Ta", "r²SCAN": 1.03, "HSE06": 1.07, "DD-RSH-CAM": 1.17}, {"member": "W", "r²SCAN": 0.7, "HSE06": 0.76, "DD-RSH-CAM": 0.87}, {"member": "Re", "r²SCAN": 1.37, "HSE06": 1.44, "DD-RSH-CAM": 1.52}, {"member": "Ir", "r²SCAN": 1.28, "HSE06": 1.38, "DD-RSH-CAM": 1.44}, {"member": "Pt", "r²SCAN": 1.66, "HSE06": 1.71, "DD-RSH-CAM": 1.79}, {"member": "Au", "r²SCAN": 2.0, "HSE06": 2.11, "DD-RSH-CAM": 2.14}, {"member": "Pb", "note": "It isn't settled in r²SCAN.", "HSE06": 0.54, "DD-RSH-CAM": 0.54}, {"member": "Bi", "r²SCAN": 1.12, "HSE06": 1.11, "DD-RSH-CAM": 1.12}], "agreement": {"margin": 0.05, "all methods": {"on_each_member's_sign": {"agree": 31, "disagree": 0}, "on_each_pair's_order": {"agree": 400, "disagree": 22, "too_close_to_tell": 32}}, "r²SCAN against HSE06": {"on_each_member's_sign": {"agree": 28, "disagree": 0}, "on_each_pair's_order": {"agree": 346, "disagree": 6, "too_close_to_tell": 26}, "mean_difference": -0.0718, "mean_absolute_difference_as_percent_of_the_mean_size": 7.0, "mean_absolute_difference_in_changes_between_members_as_percent_of_their_mean_size": 14.9}, "DD-RSH-CAM against HSE06": {"on_each_member's_sign": {"agree": 27, "disagree": 0}, "on_each_pair's_order": {"agree": 319, "disagree": 4, "too_close_to_tell": 28}, "mean_difference": 0.0696, "mean_absolute_difference_as_percent_of_the_mean_size": 5.1, "mean_absolute_difference_in_changes_between_members_as_percent_of_their_mean_size": 8.7}}}, {"quantity": "the acceptor level, at which it turns negative, in eV above the valence-band top", "methods_and_checks": ["Each member is one guest atom in a supercell at one k-point, corrected for the cell's size, and usually by a larger cell in r²SCAN, which in narrow gaps has four. With VASP its structures were searched for in PBEsol and relaxed in r²SCAN, with rVV10 where that is named. The hybrids HSE06 and DD-RSH-CAM, in our DFT code, start mainly from those and from each other's, and r²SCAN's levels are set against HSE06's band edges, so the three aren't independent. Spin–orbit coupling is left out. Where an element has several sites, members may be on different ones. A value that isn't settled is left out, and the members' own records have further doubts. On 104 measured levels r²SCAN was 14% of the gap off on average, which passed our mark. It missed on 3d metals on a site and in Ge. On 105 measured levels HSE06 was 13% of the gap off on average, which passed our mark. It missed on 3d metals on a site, on interstitials and in Ge. On 98 measured levels DD-RSH-CAM was 16% of the gap off on average, which passed our mark. It missed on 3d metals on a site, on interstitials, in Ge, on single acceptors, on interstitial hydrogen and on 3d metals. The tests of the method as it's run here weren't blind: the calculation, and our rules for which values count, were refined after results on those cases had been seen, though nothing was fitted to them. In earlier blind tests against measurement, all three passed our mark on hydrogen and missed it on single donors, and r²SCAN passed it on 3d metals and missed it on single acceptors. A level in the gap is never negative, so the tally of signs says nothing here."], "members": [{"member": "Li", "note": "It isn't settled in r²SCAN.", "HSE06": 0.47, "DD-RSH-CAM": 0.59}, {"member": "Be", "note": "A hydrogen-like model gives it in each method.", "r²SCAN": 0.12, "HSE06": 0.12, "DD-RSH-CAM": 0.12}, {"member": "B", "note": "None was found in each method."}, {"member": "C", "note": "It is (+1/−1) in HSE06.", "r²SCAN": 1.78, "HSE06": 1.74, "DD-RSH-CAM": 1.93}, {"member": "Na", "note": "It isn't settled in r²SCAN. It has no larger supercell.", "HSE06": 0.62, "DD-RSH-CAM": 0.74}, {"member": "Mg", "note": "A hydrogen-like model gives it in r²SCAN and HSE06. It isn't settled in DD-RSH-CAM.", "r²SCAN": 0.12, "HSE06": 0.12}, {"member": "Si", "note": "None was found in each method."}, {"member": "K", "note": "It isn't settled in r²SCAN.", "HSE06": 0.95, "DD-RSH-CAM": 1.08}, {"member": "Ca", "note": "It rests on a trapped carrier's orbital in r²SCAN.", "r²SCAN": 0.52, "HSE06": 0.37, "DD-RSH-CAM": 0.51}, {"member": "Sc", "note": "None was found in each method."}, {"member": "V", "r²SCAN": 2.03, "HSE06": 1.88, "DD-RSH-CAM": 1.84}, {"member": "Cr", "r²SCAN": 1.52, "HSE06": 1.25, "DD-RSH-CAM": 1.07}, {"member": "Mn", "r²SCAN": 0.75, "HSE06": 0.46, "DD-RSH-CAM": 0.42}, {"member": "Fe", "r²SCAN": 1.38, "HSE06": 1.02, "DD-RSH-CAM": 1.17}, {"member": "Co", "note": "It isn't settled in DD-RSH-CAM.", "r²SCAN": 0.67, "HSE06": 0.32}, {"member": "Ni", "r²SCAN": 1.07, "HSE06": 0.67, "DD-RSH-CAM": 0.36}, {"member": "Cu", "r²SCAN": 0.8, "HSE06": 0.63, "DD-RSH-CAM": 0.44}, {"member": "Zn", "note": "A hydrogen-like model gives it in HSE06. It isn't settled in r²SCAN. It has no larger supercell.", "HSE06": 0.12, "DD-RSH-CAM": 0.15}, {"member": "Ge", "note": "None is counted, though there may be one, in each method."}, {"member": "As", "note": "None was found in each method."}, {"member": "Sr", "r²SCAN": 0.75, "HSE06": 0.65, "DD-RSH-CAM": 0.79}, {"member": "Y", "note": "None was found in each method."}, {"member": "Zr", "note": "None is counted, though there may be one, in each method."}, {"member": "Nb", "note": "None was found in r²SCAN and HSE06.", "DD-RSH-CAM": 2.46}, {"member": "Mo", "r²SCAN": 2.09, "HSE06": 1.97, "DD-RSH-CAM": 2.05}, {"member": "Ru", "r²SCAN": 1.81, "HSE06": 1.71, "DD-RSH-CAM": 1.75}, {"member": "Rh", "r²SCAN": 1.3, "HSE06": 1.18, "DD-RSH-CAM": 1.14}, {"member": "Pd", "r²SCAN": 1.15, "HSE06": 1.03, "DD-RSH-CAM": 1.11}, {"member": "Ag", "note": "It isn't settled in r²SCAN.", "HSE06": 0.7, "DD-RSH-CAM": 0.82}, {"member": "Cd", "note": "A spread carrier makes it less sure in HSE06. It isn't settled in DD-RSH-CAM.", "r²SCAN": 0.24, "HSE06": 0.37}, {"member": "In", "note": "None was found in each method."}, {"member": "Sn", "note": "None was found in r²SCAN and HSE06. It isn't settled in DD-RSH-CAM."}, {"member": "Sb", "note": "None was found in r²SCAN and HSE06.", "DD-RSH-CAM": 2.4}, {"member": "Ba", "r²SCAN": 1.08, "HSE06": 0.94, "DD-RSH-CAM": 1.09}, {"member": "Ce", "note": "None was found in each method."}, {"member": "Gd", "note": "None was found in each method. Its 4f electrons are held in the core."}, {"member": "Er", "note": "None was found in each method. Its 4f electrons are held in the core."}, {"member": "Hf", "note": "None is counted, though there may be one, in each method."}, {"member": "Ta", "note": "None was found in each method."}, {"member": "W", "r²SCAN": 2.16, "HSE06": 2.07, "DD-RSH-CAM": 2.21}, {"member": "Re", "r²SCAN": 2.16, "HSE06": 2.13, "DD-RSH-CAM": 2.23}, {"member": "Ir", "r²SCAN": 1.46, "HSE06": 1.39, "DD-RSH-CAM": 1.45}, {"member": "Pt", "r²SCAN": 1.38, "HSE06": 1.28, "DD-RSH-CAM": 1.38}, {"member": "Au", "r²SCAN": 1.0, "HSE06": 0.9, "DD-RSH-CAM": 1.01}, {"member": "Pb", "note": "It isn't settled in r²SCAN.", "HSE06": 2.12, "DD-RSH-CAM": 2.27}, {"member": "Bi", "note": "None was found in each method."}], "agreement": {"margin": 0.05, "all methods": {"on_each_member's_sign": {"agree": 29, "disagree": 0}, "on_each_pair's_order": {"agree": 342, "disagree": 15, "too_close_to_tell": 31}}, "DD-RSH-CAM against HSE06": {"on_each_member's_sign": {"agree": 26, "disagree": 0}, "on_each_pair's_order": {"agree": 288, "disagree": 9, "too_close_to_tell": 28}, "mean_difference": 0.0519, "mean_absolute_difference_as_percent_of_the_mean_size": 10.4, "mean_absolute_difference_in_changes_between_members_as_percent_of_their_mean_size": 17.5}, "r²SCAN against HSE06": {"on_each_member's_sign": {"agree": 23, "disagree": 0}, "on_each_pair's_order": {"agree": 234, "disagree": 3, "too_close_to_tell": 16}, "mean_difference": 0.137, "mean_absolute_difference_as_percent_of_the_mean_size": 14.0, "mean_absolute_difference_in_changes_between_members_as_percent_of_their_mean_size": 18.6}}}, {"quantity": "formation energy from the elements at 0 K, with the Fermi level in mid-gap, in eV", "methods_and_checks": ["The guest comes from its element at 0 K, and any atom that it replaces returns to its own, so no compound limits their chemical potentials. The Fermi level is in the middle of HSE06's gap, and each method has its own lowest charge there. The elements have r²SCAN's structures and magnetic orders in each method, but for weak moments and moves worth under 0.05 eV, and any change that r²SCAN found in a larger supercell is added in each. Unless it's noted otherwise, the r²SCAN and rev-vdW-DF2 values are VASP's, shifted by our DFT code's difference from it on single points in r²SCAN. The HSE06 value comes from the same code and supercells as its levels, with no dispersion forces. The rev-vdW-DF2 value comes from single points in VASP on r²SCAN's structures and spins, at each charge within 0.5 eV of the lowest in r²SCAN. HSE06's and rev-vdW-DF2's formation energies haven't been checked against measurements."], "members": [{"member": "Li", "r²SCAN": 1.65, "HSE06": 1.74, "rev-vdW-DF2": 1.4}, {"member": "Be", "r²SCAN": 0.65, "HSE06": 0.64, "rev-vdW-DF2": 0.36}, {"member": "B", "r²SCAN": 1.54, "HSE06": 1.53, "rev-vdW-DF2": 1.19}, {"member": "C", "r²SCAN": 4.63, "HSE06": 4.62, "rev-vdW-DF2": 4.04}, {"member": "Na", "note": "It has no larger supercell.", "r²SCAN": 2.73, "HSE06": 2.93, "rev-vdW-DF2": 2.66}, {"member": "Mg", "r²SCAN": 0.25, "HSE06": 0.35, "rev-vdW-DF2": 0.2}, {"member": "Si", "r²SCAN": 0.66, "HSE06": 0.66, "rev-vdW-DF2": 0.55}, {"member": "K", "r²SCAN": 4.05, "HSE06": 4.37}, {"member": "Ca", "r²SCAN": 0.55, "HSE06": 0.71, "rev-vdW-DF2": 0.54}, {"member": "Sc", "note": "HSE06's value rests on elemental Sc, and a hybrid is poorly suited to a metal with partly filled d bands.", "r²SCAN": -0.73, "HSE06": -0.74, "rev-vdW-DF2": -0.55}, {"member": "V", "note": "HSE06's value rests on elemental V, and a hybrid is poorly suited to a metal with partly filled d bands.", "r²SCAN": 0.76, "HSE06": 0.21, "rev-vdW-DF2": 1.27}, {"member": "Cr", "note": "HSE06's value rests on elemental Cr, and a hybrid is poorly suited to a magnetic metal.", "r²SCAN": 1.54, "HSE06": 1.5, "rev-vdW-DF2": 1.79}, {"member": "Mn", "note": "HSE06's value rests on elemental Mn, and a hybrid is poorly suited to a magnetic metal.", "r²SCAN": 0.69, "HSE06": 0.17, "rev-vdW-DF2": 1.29}, {"member": "Fe", "note": "The charge in mid-gap is 0 in r²SCAN, −1 in HSE06, 0 in rev-vdW-DF2. HSE06's value rests on elemental Fe, and a hybrid is poorly suited to a magnetic metal.", "r²SCAN": 1.65, "HSE06": 1.19, "rev-vdW-DF2": 1.89}, {"member": "Co", "note": "HSE06's value rests on elemental Co, and a hybrid is poorly suited to a magnetic metal.", "r²SCAN": 1.6, "HSE06": 0.84, "rev-vdW-DF2": 1.88}, {"member": "Ni", "note": "HSE06's value rests on elemental Ni, and a hybrid is poorly suited to a magnetic metal.", "r²SCAN": 1.91, "HSE06": 1.41, "rev-vdW-DF2": 1.97}, {"member": "Cu", "r²SCAN": 2.25, "HSE06": 2.31, "rev-vdW-DF2": 2.01}, {"member": "Zn", "note": "It has no larger supercell.", "r²SCAN": 0.65, "HSE06": 0.68, "rev-vdW-DF2": 0.58}, {"member": "Ge", "r²SCAN": 1.03, "HSE06": 1.0, "rev-vdW-DF2": 0.9}, {"member": "As", "r²SCAN": 2.53, "HSE06": 2.59, "rev-vdW-DF2": 2.24}, {"member": "Sr", "r²SCAN": 1.32, "HSE06": 1.44, "rev-vdW-DF2": 1.31}, {"member": "Y", "note": "HSE06's value rests on elemental Y, and a hybrid is poorly suited to a metal with partly filled d bands.", "r²SCAN": -0.48, "HSE06": -0.45, "rev-vdW-DF2": -0.25}, {"member": "Zr", "note": "HSE06's value rests on elemental Zr, and a hybrid is poorly suited to a metal with partly filled d bands.", "r²SCAN": 0.21, "HSE06": 0.33, "rev-vdW-DF2": 0.46}, {"member": "Nb", "note": "HSE06's value rests on elemental Nb, and a hybrid is poorly suited to a metal with partly filled d bands.", "r²SCAN": 1.67, "HSE06": 1.66, "rev-vdW-DF2": 2.09}, {"member": "Mo", "note": "HSE06's value rests on elemental Mo, and a hybrid is poorly suited to a metal with partly filled d bands.", "r²SCAN": 2.43, "HSE06": 2.56, "rev-vdW-DF2": 2.77}, {"member": "Ru", "note": "HSE06's value rests on elemental Ru, and a hybrid is poorly suited to a metal with partly filled d bands.", "r²SCAN": 2.31, "HSE06": 2.08, "rev-vdW-DF2": 2.39}, {"member": "Rh", "note": "HSE06's value rests on elemental Rh, and a hybrid is poorly suited to a metal with partly filled d bands.", "r²SCAN": 2.11, "HSE06": 1.87, "rev-vdW-DF2": 2.12}, {"member": "Pd", "note": "HSE06's value rests on elemental Pd, and a hybrid is poorly suited to a metal with partly filled d bands.", "r²SCAN": 2.4, "HSE06": 2.21, "rev-vdW-DF2": 2.26}, {"member": "Ag", "r²SCAN": 2.78, "HSE06": 2.92}, {"member": "Cd", "r²SCAN": 1.22, "rev-vdW-DF2": 1.2}, {"member": "In", "r²SCAN": 0.39, "HSE06": 0.47, "rev-vdW-DF2": 0.56}, {"member": "Sn", "r²SCAN": 1.01, "HSE06": 1.01, "rev-vdW-DF2": 0.97}, {"member": "Sb", "note": "The charge in mid-gap is +1 in r²SCAN, +2 in HSE06, +1 in rev-vdW-DF2.", "r²SCAN": 2.64, "HSE06": 2.68, "rev-vdW-DF2": 2.49}, {"member": "Ba", "r²SCAN": 2.1, "HSE06": 2.19, "rev-vdW-DF2": 2.0}, {"member": "Ce", "note": "HSE06's value rests on elemental Ce, and a hybrid is poorly suited to a metal with partly filled d bands.", "r²SCAN": 0.22, "HSE06": -0.56, "rev-vdW-DF2": 0.84}, {"member": "Gd", "note": "The 4f electrons of Gd are held in the core, in the metal too, which may move all these values alike by some tenths of an eV. Its 4f electrons are held in the core.", "r²SCAN": -0.33, "HSE06": -0.28, "rev-vdW-DF2": -0.04}, {"member": "Er", "note": "The 4f electrons of Er are held in the core, in the metal too, which may move all these values alike by some tenths of an eV. Its 4f electrons are held in the core.", "r²SCAN": -0.5, "HSE06": -0.44, "rev-vdW-DF2": -0.21}, {"member": "Hf", "note": "HSE06's value rests on elemental Hf, and a hybrid is poorly suited to a metal with partly filled d bands.", "r²SCAN": 0.22, "HSE06": 0.33, "rev-vdW-DF2": 0.46}, {"member": "Ta", "note": "HSE06's value rests on elemental Ta, and a hybrid is poorly suited to a metal with partly filled d bands.", "r²SCAN": 2.09, "HSE06": 2.16, "rev-vdW-DF2": 2.31}, {"member": "W", "note": "HSE06's value rests on elemental W, and a hybrid is poorly suited to a metal with partly filled d bands.", "r²SCAN": 3.08, "HSE06": 3.27, "rev-vdW-DF2": 3.29}, {"member": "Re", "note": "HSE06's value rests on elemental Re, and a hybrid is poorly suited to a metal with partly filled d bands.", "r²SCAN": 3.09, "HSE06": 3.1, "rev-vdW-DF2": 3.17}, {"member": "Ir", "note": "HSE06's value rests on elemental Ir, and a hybrid is poorly suited to a metal with partly filled d bands.", "r²SCAN": 2.38, "HSE06": 2.29, "rev-vdW-DF2": 2.41}, {"member": "Pt", "note": "HSE06's value rests on elemental Pt, and a hybrid is poorly suited to a metal with partly filled d bands.", "r²SCAN": 2.1, "HSE06": 2.07, "rev-vdW-DF2": 2.13}, {"member": "Au", "r²SCAN": 2.6, "HSE06": 2.68, "rev-vdW-DF2": 2.41}, {"member": "Pb", "HSE06": 1.92}, {"member": "Bi", "note": "The charge in mid-gap is +1 in r²SCAN, +1 in HSE06, 0 in rev-vdW-DF2.", "r²SCAN": 2.77, "HSE06": 2.86, "rev-vdW-DF2": 2.57}], "agreement": {"margin": 0.1, "all methods": {"on_each_member's_sign": {"agree": 43, "disagree": 1, "too_close_to_tell": 1}, "on_each_pair's_order": {"agree": 844, "disagree": 60, "too_close_to_tell": 84}}, "HSE06 against r²SCAN": {"on_each_member's_sign": {"agree": 43, "disagree": 1}, "on_each_pair's_order": {"agree": 861, "disagree": 25, "too_close_to_tell": 60}, "mean_difference": -0.0464, "mean_absolute_difference_as_percent_of_the_mean_size": 9.4, "mean_absolute_difference_in_changes_between_members_as_percent_of_their_mean_size": 17.6}, "rev-vdW-DF2 against r²SCAN": {"on_each_member's_sign": {"agree": 42, "disagree": 0, "too_close_to_tell": 1}, "on_each_pair's_order": {"agree": 793, "disagree": 22, "too_close_to_tell": 88}, "mean_difference": 0.0542, "mean_absolute_difference_as_percent_of_the_mean_size": 13.2, "mean_absolute_difference_in_changes_between_members_as_percent_of_their_mean_size": 22.4}}}, {"quantity": "its charge with the Fermi level in mid-gap", "methods_and_checks": ["Each member is one guest atom in a supercell at one k-point, corrected for the cell's size, and usually by a larger cell in r²SCAN, which in narrow gaps has four. With VASP its structures were searched for in PBEsol and relaxed in r²SCAN, with rVV10 where that is named. The hybrids HSE06 and DD-RSH-CAM, in our DFT code, start mainly from those and from each other's, and r²SCAN's levels are set against HSE06's band edges, so the three aren't independent. Spin–orbit coupling is left out. Where an element has several sites, members may be on different ones. A value that isn't settled is left out, and the members' own records have further doubts. On 104 measured levels r²SCAN was 14% of the gap off on average, which passed our mark. It missed on 3d metals on a site and in Ge. On 105 measured levels HSE06 was 13% of the gap off on average, which passed our mark. It missed on 3d metals on a site, on interstitials and in Ge. On 98 measured levels DD-RSH-CAM was 16% of the gap off on average, which passed our mark. It missed on 3d metals on a site, on interstitials, in Ge, on single acceptors, on interstitial hydrogen and on 3d metals. The tests of the method as it's run here weren't blind: the calculation, and our rules for which values count, were refined after results on those cases had been seen, though nothing was fitted to them. In earlier blind tests against measurement, all three passed our mark on hydrogen and missed it on single donors, and r²SCAN passed it on 3d metals and missed it on single acceptors. In the tallies, a charge of 0 or two equal charges count as too close to tell."], "members": [{"member": "Li", "r²SCAN": -2.0, "HSE06": -2.0, "DD-RSH-CAM": -2.0}, {"member": "Be", "r²SCAN": -1.0, "HSE06": -1.0, "DD-RSH-CAM": -1.0}, {"member": "B", "r²SCAN": 0.0, "HSE06": 0.0, "DD-RSH-CAM": 0.0}, {"member": "C", "r²SCAN": 1.0, "HSE06": 1.0, "DD-RSH-CAM": 1.0}, {"member": "Na", "note": "It has no larger supercell.", "r²SCAN": -2.0, "HSE06": -2.0, "DD-RSH-CAM": -2.0}, {"member": "Mg", "r²SCAN": -1.0, "HSE06": -1.0}, {"member": "Si", "r²SCAN": 1.0, "HSE06": 1.0, "DD-RSH-CAM": 1.0}, {"member": "K", "r²SCAN": -1.0, "HSE06": -1.0, "DD-RSH-CAM": -1.0}, {"member": "Ca", "r²SCAN": -1.0, "HSE06": -1.0, "DD-RSH-CAM": -1.0}, {"member": "Sc", "r²SCAN": 0.0, "HSE06": 0.0, "DD-RSH-CAM": 0.0}, {"member": "V", "r²SCAN": 0.0, "HSE06": 0.0, "DD-RSH-CAM": 0.0}, {"member": "Cr", "r²SCAN": 0.0, "HSE06": 0.0, "DD-RSH-CAM": -1.0}, {"member": "Mn", "r²SCAN": -1.0, "HSE06": -1.0, "DD-RSH-CAM": -1.0}, {"member": "Fe", "r²SCAN": 0.0, "HSE06": -1.0, "DD-RSH-CAM": -1.0}, {"member": "Co", "r²SCAN": -1.0, "HSE06": -1.0}, {"member": "Ni", "r²SCAN": -1.0, "HSE06": -1.0, "DD-RSH-CAM": -1.0}, {"member": "Cu", "r²SCAN": -1.0, "HSE06": -1.0, "DD-RSH-CAM": -1.0}, {"member": "Zn", "note": "It has no larger supercell.", "r²SCAN": -1.0, "HSE06": -1.0, "DD-RSH-CAM": -1.0}, {"member": "Ge", "r²SCAN": 1.0, "HSE06": 1.0, "DD-RSH-CAM": 1.0}, {"member": "As", "r²SCAN": 1.0, "HSE06": 1.0, "DD-RSH-CAM": 1.0}, {"member": "Sr", "r²SCAN": -1.0, "HSE06": -1.0, "DD-RSH-CAM": -1.0}, {"member": "Y", "r²SCAN": 0.0, "HSE06": 0.0, "DD-RSH-CAM": 0.0}, {"member": "Zr", "r²SCAN": 1.0, "HSE06": 1.0, "DD-RSH-CAM": 1.0}, {"member": "Nb", "r²SCAN": 0.0, "HSE06": 0.0, "DD-RSH-CAM": 0.0}, {"member": "Mo", "r²SCAN": 1.0, "HSE06": 1.0, "DD-RSH-CAM": 1.0}, {"member": "Ru", "r²SCAN": 0.0, "HSE06": 0.0, "DD-RSH-CAM": 0.0}, {"member": "Rh", "r²SCAN": 0.0, "HSE06": 0.0, "DD-RSH-CAM": -1.0}, {"member": "Pd", "r²SCAN": -1.0, "HSE06": -1.0, "DD-RSH-CAM": -1.0}, {"member": "Ag", "r²SCAN": -1.0, "HSE06": -1.0, "DD-RSH-CAM": -1.0}, {"member": "Cd", "r²SCAN": -1.0}, {"member": "In", "r²SCAN": 0.0, "HSE06": 0.0, "DD-RSH-CAM": 0.0}, {"member": "Sn", "r²SCAN": 1.0, "HSE06": 1.0}, {"member": "Sb", "r²SCAN": 1.0, "HSE06": 2.0, "DD-RSH-CAM": 2.0}, {"member": "Ba", "r²SCAN": -1.0, "HSE06": -1.0, "DD-RSH-CAM": -1.0}, {"member": "Ce", "r²SCAN": 0.0, "HSE06": 0.0, "DD-RSH-CAM": 0.0}, {"member": "Gd", "note": "Its 4f electrons are held in the core.", "r²SCAN": 0.0, "HSE06": 0.0, "DD-RSH-CAM": 0.0}, {"member": "Er", "note": "Its 4f electrons are held in the core.", "r²SCAN": 0.0, "HSE06": 0.0, "DD-RSH-CAM": 0.0}, {"member": "Hf", "r²SCAN": 1.0, "HSE06": 1.0, "DD-RSH-CAM": 1.0}, {"member": "Ta", "r²SCAN": 1.0, "HSE06": 1.0, "DD-RSH-CAM": 1.0}, {"member": "W", "r²SCAN": 1.0, "HSE06": 1.0, "DD-RSH-CAM": 1.0}, {"member": "Re", "r²SCAN": 0.0, "HSE06": 0.0, "DD-RSH-CAM": 0.0}, {"member": "Ir", "r²SCAN": 0.0, "HSE06": 0.0, "DD-RSH-CAM": 0.0}, {"member": "Pt", "r²SCAN": 0.0, "HSE06": 0.0, "DD-RSH-CAM": 0.0}, {"member": "Au", "r²SCAN": -1.0, "HSE06": -1.0, "DD-RSH-CAM": -1.0}, {"member": "Pb", "HSE06": 1.0, "DD-RSH-CAM": 1.0}, {"member": "Bi", "r²SCAN": 1.0, "HSE06": 1.0, "DD-RSH-CAM": 1.0}], "agreement": {"all methods": {"on_each_member's_sign": {"agree": 29, "disagree": 0, "too_close_to_tell": 16}, "on_each_pair's_order": {"agree": 661, "disagree": 0, "too_close_to_tell": 326}}, "HSE06 against r²SCAN": {"on_each_member's_sign": {"agree": 28, "disagree": 0, "too_close_to_tell": 16}, "on_each_pair's_order": {"agree": 654, "disagree": 0, "too_close_to_tell": 292}, "mean_difference": 0.0, "mean_absolute_difference_as_percent_of_the_mean_size": 6.7, "mean_absolute_difference_in_changes_between_members_as_percent_of_their_mean_size": 9.4}, "DD-RSH-CAM against r²SCAN": {"on_each_member's_sign": {"agree": 25, "disagree": 0, "too_close_to_tell": 16}, "on_each_pair's_order": {"agree": 542, "disagree": 0, "too_close_to_tell": 278}, "mean_difference": -0.0488, "mean_absolute_difference_as_percent_of_the_mean_size": 14.8, "mean_absolute_difference_in_changes_between_members_as_percent_of_their_mean_size": 19.6}}}, {"quantity": "the distance from the guest to its nearest atom at that charge, in Å", "methods_and_checks": ["It is VASP's, in the first supercell, after a search in PBEsol, and wasn't checked against measurement. Each functional relaxes from the last one's structure, and stops once it's predicted to gain under 8 meV more (16 in r²SCAN, after its first step), so distances may be a few hundredths of an Å off its own minimum, or still the last one's."], "members": [{"member": "Li", "r²SCAN": 2.39}, {"member": "Be", "r²SCAN": 2.23}, {"member": "B", "r²SCAN": 2.07}, {"member": "C", "r²SCAN": 1.97}, {"member": "Na", "note": "It has no larger supercell.", "r²SCAN": 2.59}, {"member": "Mg", "r²SCAN": 2.47}, {"member": "Si", "r²SCAN": 2.28}, {"member": "K", "r²SCAN": 2.76}, {"member": "Ca", "r²SCAN": 2.69}, {"member": "Sc", "r²SCAN": 2.53}, {"member": "V", "r²SCAN": 2.39}, {"member": "Cr", "r²SCAN": 2.37}, {"member": "Mn", "r²SCAN": 2.43}, {"member": "Fe", "r²SCAN": 2.35}, {"member": "Co", "r²SCAN": 2.3}, {"member": "Ni", "r²SCAN": 2.27}, {"member": "Cu", "r²SCAN": 2.31}, {"member": "Zn", "note": "It has no larger supercell.", "r²SCAN": 2.37}, {"member": "Ge", "r²SCAN": 2.35}, {"member": "As", "r²SCAN": 2.42}, {"member": "Sr", "r²SCAN": 2.79}, {"member": "Y", "r²SCAN": 2.66}, {"member": "Zr", "r²SCAN": 2.53}, {"member": "Nb", "r²SCAN": 2.48}, {"member": "Mo", "r²SCAN": 2.4}, {"member": "Ru", "r²SCAN": 2.31}, {"member": "Rh", "r²SCAN": 2.33}, {"member": "Pd", "r²SCAN": 2.38}, {"member": "Ag", "r²SCAN": 2.47}, {"member": "Cd", "r²SCAN": 2.53}, {"member": "In", "r²SCAN": 2.52}, {"member": "Sn", "r²SCAN": 2.5}, {"member": "Sb", "r²SCAN": 2.57}, {"member": "Ba", "r²SCAN": 2.9}, {"member": "Ce", "r²SCAN": 2.72}, {"member": "Gd", "note": "Its 4f electrons are held in the core.", "r²SCAN": 2.68}, {"member": "Er", "note": "Its 4f electrons are held in the core.", "r²SCAN": 2.63}, {"member": "Hf", "r²SCAN": 2.5}, {"member": "Ta", "r²SCAN": 2.44}, {"member": "W", "r²SCAN": 2.39}, {"member": "Re", "r²SCAN": 2.33}, {"member": "Ir", "r²SCAN": 2.32}, {"member": "Pt", "r²SCAN": 2.37}, {"member": "Au", "r²SCAN": 2.44}, {"member": "Bi", "r²SCAN": 2.65}]}]}